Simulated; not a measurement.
{"capacitor": "A film of monoclinic (P2₁/c) HfO₂ (001), 8 cation planes thick, at the polar bulk's lattice, between Ru(0001) electrodes", "model": "It's a periodic stack at 0 K, which starts as one domain with abrupt, coherent interfaces, though the search may move their outermost anions. One slab of the electrode joins the film's top to the next image's bottom, which shorts the capacitor. The cell's area is 78.5 Å², each plane has 6 of the film's cations, and the electrodes are strained onto it. Below, the bulk is a crystal that is held at the film's lattice in the plane, and relaxed across it. Unless a change is named, the film starts stoichiometric, with each face ending in half of a plane of O, one for each outermost cation. Its twofold axis lies in the plane, along the polar bulk's long axis, and is listed first. Polarisation is counted from the cubic fluorite's, with every O kept between its two planes of cations.", "method": "Plane-wave PAW DFT in VASP 6.6.1 at 520 eV, with 3 irreducible k-points, Gaussian smearing of 0.15 eV and no spin. For each face the learned potential PET-MAD proposed structures, from a basin-hopping search of the registry and the outermost atoms' places, at one orientation of the electrode. Where it found several low ones, they were ranked by three DFT steps each, in a film of 6 cation planes whose middle was held as in the bulk. The whole stack's atoms and its third cell vector were then relaxed in r²SCAN+rVV10, with PET-MAD proposing the steps. Every other method is a single point on that structure. A barrier is the distance from the Fermi level to the film's band edge, extrapolated to its outermost cations along the straight line of the electrostatic potential at its middle's atoms, whose slope is the field. In a polar (001) fluorite that line is fitted with a tail from each face, which falls to 31% a plane, so its field is the one that the middle would have without the faces' distortions. r²SCAN+rVV10's edges are those of a crystal that repeats the film's middle, on a Γ-centred mesh and without spin–orbit coupling. Each other method's edges are those, moved by its difference from r²SCAN+rVV10 in the bulk. r²SCAN+rVV10, PBEsol, LDA and RPBE, whose gaps are too small, are each self-consistent in the whole stack, as is TASK, whose gap is wider. The values with HSE06's edges keep r²SCAN+rVV10's potential and Fermi level in the stack. The polarisation is the Berry phase of the crystal that repeats the middle, and the displacement field adds the electrons' response to the film's field, by PBEsol's optical permittivity. A layer's offset is null where it lacks a fifth or more of the bulk's anions. A contact is a pair within 1.2 times the sum of its covalent radii, and isn't a bond where anions lie between two metals.", "known_errors": "These ideal interfaces miss our marks against measured ones, which are rough, oxidised and full of defects. Our 52 barriers with HSE06's edges are a mean of 0.6 eV (28%) off, counting three that we couldn't calculate as wholly wrong, and their changes between electrodes 0.47 eV (94%), with 71% of signs right. In GaN the Fermi level always came out too near the valence band, by up to 1.2 eV. In our own tests, HSE06 in the whole stack differed from its edges alone by a mean of 0.15 eV, and by up to 0.7 (25%). An electrode twice as thick moved two stacks' barriers by up to 0.07 eV (3%), and Quantum ESPRESSO matched VASP's PBEsol barriers to a mean of 0.01 eV (under 1%). These energies have no measured values to be checked against. Faces of nearly the same energy can have very different barriers, and the search can miss a lower one. Between HfO₂, Hf₀.₅Zr₀.₅O₂ and ZrO₂ on one electrode, beyond the usual shift between those films, 30% of the barriers differed by over 0.25 eV (14% of their mean), and the worst by 2.5 eV, which can reverse the change on switching. So such a difference may come from the face that was found, and not from the film or electrode.", "numerical_checks": "The relaxation took 5 DFT points, and left a largest force of 0.018 eV/Å. A single point with spin ended with no moment over 0.05 µB. A finer k-mesh moves PBEsol's barriers by up to 0.002 eV (0.1% of its gap), and the voltage across the film from -0.005 to -0.006 V.", "doubts": ["The electrode is strained by up to 6.4%."], "the_film's_bulk": {"lattice": "held at the film's in the plane", "atoms_in_its_cell": 12, "that_cell's_r²SCAN+rVV10_edges_A": [5.221, 5.012, 5.23], "angles_deg": [98.7, 90.0, 90.0], "gaps_eV": {"r²SCAN+rVV10": 4.65, "PBEsol": 4.08, "LDA": 4.0, "RPBE": 4.26, "TASK": 5.51, "HSE06": 5.78}, "the_polar_phase's_r²SCAN+rVV10_polarisation_across_the_film_uC_per_cm2": 54.8, "its_PBEsol_optical_permittivity": 5.0}, "the_electrodes": {"crystal": "hcp Ru", "face": "Ru(0001)", "r²SCAN+rVV10_bulk_a_b_c_A": [2.699, 2.699, 4.255], "principal_strains_to_fit_the_film_percent": [2.2, -6.4], "atomic_planes": 6, "atoms_in_its_first_plane": {"Ru": 13}}, "against_the_polar_film": {"about": "Both capacitors have the same atoms and the polar bulk's lattice in the plane, and each has its own lowest interfaces.", "this_film": "It stays monoclinic.", "the_polar_film": "It stays polar, with 107% of the bulk's polarisation across its middle.", "energy_over_the_polar_capacitor_meV_per_formula_unit": {"r²SCAN+rVV10": -22.0, "PBEsol": -39.0, "LDA": -29.0, "RPBE": -83.0, "the_methods_agree_in_sign": "yes", "PBEsol_on_a_finer_k-mesh": -38.0}, "the_same_for_the_bulk_crystals_in_that_plane_meV_per_formula_unit": {"r²SCAN+rVV10": -40.0, "PBEsol": -53.0, "LDA": -45.0, "RPBE": -77.0}, "what_the_two_interfaces_and_the_field_add_to_that_difference_J_per_m2": {"r²SCAN+rVV10": 0.17, "PBEsol": 0.13, "LDA": 0.16, "RPBE": -0.06}}, "the_film": {"outcome": "It stays monoclinic.", "between_the_outermost_cation_planes_A": 18.22, "barriers_at_the_bottom_and_top_eV": {"HSE06's edges on r²SCAN+rVV10's line-up": {"for_electrons": [1.86, 1.85], "for_holes": [3.89, 3.9]}, "r²SCAN+rVV10": {"for_electrons": [1.46, 1.45], "for_holes": [3.16, 3.17]}, "PBEsol": {"for_electrons": [1.2, 1.19], "for_holes": [2.85, 2.86]}, "LDA": {"for_electrons": [1.12, 1.11], "for_holes": [2.85, 2.86]}, "RPBE": {"for_electrons": [1.33, 1.32], "for_holes": [2.9, 2.91]}, "TASK": {"for_electrons": [1.9, 1.89], "for_holes": [3.58, 3.6]}, "PBEsol_on_a_finer_k-mesh": {"for_electrons": [1.2, 1.19], "for_holes": [2.85, 2.86]}}, "upward_field_in_the_film_MV_per_cm": {"r²SCAN+rVV10": -0.1, "PBEsol": 0.0, "LDA": 0.0, "RPBE": 0.0, "TASK": -0.1}, "r²SCAN+rVV10_in_the_middle": {"upward_polarisation_of_its_structure_at_no_field_uC_per_cm2": 0.0, "upward_displacement_field_uC_per_cm2": 0.0, "strain_across_the_film_percent": 0.4}, "r²SCAN+rVV10_cation_planes_from_the_bottom": {"height_A": [0.0, 2.6, 5.21, 7.81, 10.4, 13.0, 15.61, 18.22], "cations'_offset_above_their_layer's_anions_A": [null, 0.0, 0.0, 0.0, 0.0, 0.0, 0.0, null], "that_offset_in_the_bulk_A": [0.0, 0.0, 0.0, 0.0, 0.0, 0.0, 0.0, 0.0], "states_at_the_Fermi_level_per_eV_and_cation": [0.11, 0.0039, 0.00025, 1.5e-05, 1.5e-05, 0.00025, 0.0039, 0.11], "cations'_mean_Bader_charge_e": [2.48, 2.64, 2.64, 2.64, 2.64, 2.64, 2.64, 2.48]}, "r²SCAN+rVV10_interfaces": {"bottom": {"outermost_cations_to_the_electrode's_first_plane_A": 2.8, "that_plane's_buckling_A": 0.25, "outermost_non-metals'_heights_beyond_those_cations_A": {"O": [0.52, 0.55, 0.61, 1.04, 1.06, 1.06]}, "contacts_from_the_film_to_the_electrode": [{"pair": "O–Ru", "per_nm2": 11.5, "shortest_and_mean_A": [2.12, 2.21]}, {"pair": "Hf–Ru", "per_nm2": 25.5, "shortest_and_mean_A": [2.87, 3.28]}], "Bader_charge_of_the_electrode's_nearer_half_e_per_nm2": 0.5, "outermost_non-metals'_mean_Bader_charges_e": {"O": -1.23}, "search": "PET-MAD relaxed 192 structures, and DFT tried 4. In J/m² over the chosen one they had 0.04, 0.05, 0.00, 0.03 in r²SCAN+rVV10, roughly, and -0.01, -0.00, 0.00, 0.04 on PET-MAD."}, "top": {"outermost_cations_to_the_electrode's_first_plane_A": 2.81, "that_plane's_buckling_A": 0.25, "outermost_non-metals'_heights_beyond_those_cations_A": {"O": [0.52, 0.56, 0.61, 1.04, 1.06, 1.07]}, "contacts_from_the_film_to_the_electrode": [{"pair": "O–Ru", "per_nm2": 11.5, "shortest_and_mean_A": [2.12, 2.21]}, {"pair": "Hf–Ru", "per_nm2": 25.5, "shortest_and_mean_A": [2.87, 3.28]}], "Bader_charge_of_the_electrode's_nearer_half_e_per_nm2": 0.5, "outermost_non-metals'_mean_Bader_charges_e": {"O": -1.23}, "search": "PET-MAD relaxed 192 structures, and DFT tried 4. In J/m² over the chosen one they had 0.03, 0.02, 0.02, 0.00 in r²SCAN+rVV10, roughly, and -0.01, -0.00, -0.00, 0.00 on PET-MAD."}}, "r²SCAN+rVV10_structure": {"formula": "O96Hf48Ru78", "cell_A": [[5.221, 5.012, 0.0], [-5.221, 10.024, 0.0], [-1.8, 4.133, 34.487]], "only_these_atoms_are_printed": "those from 0.7 Å inside the outermost cations' planes to 3.7 Å outside", "atoms_x_y_z_A": "Ru -4.46 9.36 -2.94; Ru -2.50 7.85 -2.91; Ru 1.14 2.04 -2.84; Ru 1.89 7.40 -2.82; Ru 4.01 5.92 -2.82; Ru 0.32 11.70 -2.82; Ru 1.54 4.80 -2.81; Ru -0.55 6.26 -2.80; Ru 2.33 10.19 -2.79; Ru -2.08 10.60 -2.76; Ru -0.15 8.91 -2.75; Ru -0.89 3.58 -2.69; Ru -1.61 13.32 -2.68; O 1.75 6.19 -1.06; O 1.52 11.32 -1.06; O -3.47 11.13 -1.04; O -0.83 8.46 -0.61; O -0.95 13.38 -0.55; O -0.83 3.41 -0.52; Hf -5.06 10.05 -0.22; Hf 0.18 5.13 -0.18; Hf 0.19 10.12 -0.12; Hf -2.39 7.39 0.12; Hf 2.83 7.39 0.18; Hf -2.49 12.39 0.21; O -3.60 8.92 0.55; O 1.66 8.97 0.56; O 1.62 3.96 0.58; O -1.66 5.77 17.63; O 3.52 5.77 17.66; O -1.65 10.84 17.66; Hf -2.77 7.37 18.00; Hf 2.35 7.35 18.04; Hf 2.35 2.34 18.10; Hf -0.23 14.65 18.33; Hf -0.22 4.60 18.40; Hf -0.20 9.71 18.43; O 0.79 6.32 18.73; O 0.92 11.38 18.77; O 0.80 1.27 18.82; O -1.77 8.61 19.26; O -1.80 3.54 19.28; O -1.55 13.43 19.28; Ru 0.88 6.15 20.91; Ru 1.61 11.44 20.91; Ru 0.14 0.83 20.96; Ru -3.14 9.16 20.98; Ru 2.89 4.56 21.01; Ru 0.54 3.47 21.02; Ru -0.32 13.06 21.03; Ru 3.32 7.34 21.04; Ru 1.21 8.82 21.04; Ru -1.54 4.93 21.04; Ru -1.14 7.69 21.06; Ru -2.73 11.90 21.13; Ru -0.76 10.40 21.16"}}, "run_times": ["r²SCAN+rVV10 relaxation of the film's bulk crystal in VASP, 2 runs (12 atoms): 678 to 857 s each on 32 vCPUs (AMD EPYC).", "r²SCAN+rVV10, PBEsol, LDA, RPBE, TASK band edges of the film's bulk crystal in VASP, 2 runs (12 atoms): 100 to 106 s each on 32 vCPUs (AMD EPYC).", "HSE06 band edges of the film's bulk crystal in VASP, 2 runs (12 atoms): 1,671 to 2,133 s each on 32 vCPUs (AMD EPYC).", "r²SCAN+rVV10 Berry phases and PBEsol optical permittivity of the film's bulk crystal in VASP (12 atoms): 1,045 s on 32 vCPUs (AMD EPYC).", "r²SCAN+rVV10 relaxation of an electrode's bulk crystal in VASP (2 atoms): 217 s on 16 vCPUs (AMD EPYC).", "search for an interface's structure with the learned potential PET-MAD, 4 runs (150 atoms): 565 to 849 s each on 32 vCPUs (AMD EPYC, Intel Xeon).", "first relaxation of a capacitor with the learned potential PET-MAD, 16 runs (186 to 222 atoms): 17 to 60 s each on 8 vCPUs (AMD EPYC, Intel Xeon).", "r²SCAN+rVV10 relaxation of a capacitor in VASP, with steps from PET-MAD, 16 runs (186 to 222 atoms): 3,399 to 15,042 s each on 32 vCPUs (AMD EPYC, Intel Xeon).", "r²SCAN+rVV10 single point of a capacitor in VASP, with Bader charges by critic2, 2 runs (222 atoms): 2,623 to 2,689 s each on 32 vCPUs (Intel Xeon).", "PBEsol, LDA, RPBE single points of a capacitor in VASP, 2 runs (222 atoms): 2,868 to 4,199 s each on 32 vCPUs (AMD EPYC, Intel Xeon).", "PBEsol single point of a capacitor in VASP, 2 runs (222 atoms): 2,204 to 2,487 s each on 32 vCPUs (AMD EPYC).", "r²SCAN+rVV10 single point of a capacitor with spin in VASP, 2 runs (222 atoms): 8,725 to 10,372 s each on 32 vCPUs (AMD EPYC).", "TASK single point of a capacitor in VASP, 2 runs (222 atoms): 3,261 to 4,151 s each on 32 vCPUs (AMD EPYC, Intel Xeon).", "r²SCAN+rVV10 band edges and Berry phase of a crystal that repeats the film's middle in VASP, 2 runs (12 atoms): 85 to 108 s each on 32 vCPUs (AMD EPYC)."]}